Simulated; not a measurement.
{"formula": "AgB12H12", "space_group": "P-1", "property": "effective masses", "method": {"name": "r²SCAN+rVV10 without spin–orbit coupling or phonons, as the bare bands' conductivity masses, averaged over each edge's carriers at 300 K", "program": "The DFT code and BoltzTraP2 26.3.1", "known_error": "We have no test on magnets or on bands as narrow as its holes', whose masses depend strongly on the functional, and whose real carriers often hop as small polarons."}, "notes": ["A carrier's mass is the harmonic mean over directions.", "The distance to the next band is the least at one k-point, among the states within 0.1 eV of the edge.", "The moments are held in their order, which a real crystal may have lost at 300 K. Another order, even of nearly the same energy, can halve or double a heavy mass.", "Values are capped at 50 mₑ. A heavier mass is only rough, and the interpolation's noise can make it far too light.", "The remaining notes are on the crystal's structure and ground state.", "r²SCAN+rVV10 can choose the wrong magnetic order, or give one to a crystal that really has none."], "caution": "Some of these results are doubtful; see the notes after them.", "values": {"electron_mass_mₑ": 2.4, "electron_masses_by_direction_mₑ": {"at 5° from a": 1.1, "at 5° from the normal to the ac plane": 2.9, "normal to the ab plane": "over 50"}, "electron_mass_within_layers_mₑ": 1.6, "electron_density_of_states_mass_mₑ": 3.7, "effective_density_of_conduction_states_at_300_K_per_cm3": 1.8e+20, "distance_to_the_next_conduction_band_of_its_spin_eV": 0.0, "hole_mass_mₑ": 6.7, "hole_masses_by_direction_mₑ": {"at 5° from the normal to the ac plane": 3.2, "at 5° from a": 8.2, "normal to the ab plane": "over 50"}, "hole_mass_within_layers_mₑ": 4.6, "hole_density_of_states_mass_mₑ": 9.8, "effective_density_of_valence_states_at_300_K_per_cm3": 7.6e+20, "distance_to_the_next_valence_band_of_its_spin_eV": 0.0}, "structure": {"cell": {"a": 6.331, "b": 6.942, "c": 11.664, "alpha": 84.29, "beta": 78.85, "gamma": 64.34}, "sites": [["Ag", "2i", 0.1258, 0.2222, 0.2516], ["B", "2i", 0.0128, 0.5881, 0.1789], ["B", "2i", 0.0335, 0.0579, 0.7034], ["B", "2i", 0.0832, 0.8098, 0.161], ["B", "2i", 0.1029, 0.6622, 0.296], ["B", "2i", 0.1351, 0.4178, 0.6784], ["B", "2i", 0.1634, 0.1988, 0.6008], ["B", "2i", 0.1667, 0.1805, 0.8951], ["B", "2i", 0.1946, 0.9572, 0.8189], ["B", "2i", 0.302, 0.3248, 0.7937], ["B", "2i", 0.3469, 0.9632, 0.6735], ["B", "2i", 0.4118, 0.1923, 0.6569], ["B", "2i", 0.4244, 0.0455, 0.7904], ["H", "2i", 0.065, 0.0198, 0.3501], ["H", "2i", 0.1153, 0.5832, 0.6212], ["H", "2i", 0.1396, 0.4294, 0.1183], ["H", "2i", 0.1609, 0.2052, 0.4991], ["H", "2i", 0.1695, 0.1733, 0.9967], ["H", "2i", 0.2172, 0.7939, 0.8706], ["H", "2i", 0.252, 0.8109, 0.0963], ["H", "2i", 0.2873, 0.554, 0.3272], ["H", "2i", 0.3882, 0.4263, 0.8265], ["H", "2i", 0.4017, 0.0477, 0.1572], ["H", "2i", 0.4207, 0.8045, 0.4081], ["H", "2i", 0.4711, 0.8035, 0.6208]], "relaxed_in": "r²SCAN+rVV10", "starting_structure": "a guess, made by putting other elements into another crystal's structure, and relaxing or resizing it with learned potentials"}, "ground_state": {"method": "r²SCAN+rVV10", "program": "dft", "energy_above_hull_meV_per_atom": 33, "magnetic_order": "antiferromagnetic"}, "notes_on_the_results": {"notes": ["Electrons: 1.09 mₑ at 5° from a, 2.92 at 5° from the normal to the ac plane and 2100 normal to the ab plane, with a harmonic mean of 2.38. Within the layers the mass runs from 1.09 mₑ at 5° from a to 2.91 at 5° from the normal to the ac plane, with a harmonic mean of 1.58. Their density-of-states mass, with all bands and valleys, is 3.70 mₑ. At the edge's own wavevector, the next band of its spin lies 0.02 eV higher. Among the states within 0.1 eV of the edge, that vertical distance falls to zero.", "Holes: 3.17 mₑ at 5° from the normal to the ac plane, 8.16 at 5° from a and 120 normal to the ab plane, with a harmonic mean of 6.72. Within the layers the mass runs from 3.17 mₑ at 5° from the normal to the ac plane to 8.16 at 5° from a, with a harmonic mean of 4.57. Their density-of-states mass, with all bands and valleys, is 9.75 mₑ. At the edge's own wavevector, the next band of its spin lies 0.02 eV lower. Among the states within 0.1 eV of the edge, that vertical distance falls to zero.", "The gap of these bands, 0.28 eV, is well under HSE06's, 0.95, so their edges may be other states than the real ones, or have other shapes.", "The magnetic cell is twice as large as the crystal's primitive cell. That folds the bands, so the next band can be the same one, brought from another wavevector.", "The remaining notes are on the crystal's structure and ground state.", "The crystal's relaxation began in space group Cc with 50 atoms in the primitive cell, and didn't keep that symmetry.", "In r²SCAN+rVV10, a gap as narrow as this crystal's is often half the real one, or less."]}, "run_times": {"this_property": ["r²SCAN+rVV10 single point with band energies, 9 runs (100 atoms, 120 k-points, spin-polarised): from 2.6 min (bands at 142 k-points) to 12 min (bands at 160 k-points) on 16 vCPUs, summing to 52 min.", "BoltzTraP2, band interpolation and Boltzmann transport (100 atoms, 16 bands, 461 irreducible k-points): 4 s on 4 vCPUs (AMD EPYC).", "Together these used 14 vCPU-hours."]}}